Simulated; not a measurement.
{"formula": "CaTiSe3", "space_group": "P6_3/mmc", "property": "Bader charges", "method": {"name": "r²SCAN+rVV10, with Bader's analysis of the density", "program": "our DFT code", "known_error": "In our tests on over 100 crystals, our DFT code's and VASP's mean charges of an element differed by 0.01 e in the median, and by about 0.3 e at most, in perchlorates, where our DFT code's match a calculation with all the electrons."}, "notes": ["A Bader charge is not an oxidation state: in a salt it's usually smaller, and in an alloy it also counts how the atoms share the space.", "Our own script averages the atoms' charges, and gives any maximum of the density on a bond between two like atoms of a non-metal or metalloid to those atoms.", "Electrons between the atoms, as in an electride, count as an atom's unless the density has a maximum there."], "values": {"mean_charges_e": {"Ca": 1.61, "Ti": 1.67, "Se": -1.09}, "mean_basin_volumes_Å3": {"Ca": 16.3, "Ti": 9.3, "Se": 31.0}}, "structure": {"cell": {"a": 6.81, "c": 5.896}, "sites": [["Ca", "2c", "1/3", "2/3", 0.25], ["Ti", "2a", 0, 0, 0], ["Se", "6h", 0.8253, 0.6506, 0.25]], "relaxed_in": "r²SCAN+rVV10", "starting_structure": "a guess, made by putting other elements into another crystal's structure, and relaxing or resizing it with learned potentials"}, "ground_state": {"method": "r²SCAN+rVV10", "program": "our DFT code", "energy_above_hull_meV_per_atom": 290, "magnetic_order": "none"}, "run_times": {"this_property": ["Our DFT code, r²SCAN+rVV10 single point with Bader charges (10 atoms, 576 k-points): 29 s on 4 vCPUs (Intel Xeon)."]}}